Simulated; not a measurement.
{"series": "Thermal ALD on θ-CuAl₂(001) from Cu(acac)2", "what_changes": "the co-reactant", "about": "These values are gathered from the members' own records, and the series may have further members that aren't given here. A pair of members is compared in the methods that have both. The methods disagree on it if two put it in opposite orders, each by more than any stated margin, and it's otherwise too close to tell if one is within that margin. Signs are counted likewise. A percentage is null where the mean size is within the margin. Agreement between methods doesn't show that they're right.", "quantities": [{"quantity": "the width of the film's window of self-limited growth up to 400 °C, in K (25 for each temperature in it)", "methods_and_checks": ["Our own mean-field simulations of thermal ALD on one face of the film, every 25 °C from 50 to 650 °C, with rate constants from plane-wave DFT: rev-vdW-DF2's structures and vibrations, and each functional's single points. Doses are 10 Pa of the precursor for 2 s and 100 Pa of each co-reactant for 10 s. optB88-vdW is close kin to rev-vdW-DF2, and RPBE has no dispersion, which can give a molecule a false barrier to landing. The model has only the film's own surface and buries free carbon only where a quantity says so, so it can miss the decomposition that ends a real window. It assumes that by-products never return, so that an uphill cycle can run, that a dose of Si or B limits itself, and that just one layer of a compound film can react in a cycle, and mixes freely. It also assumes that H and a co-reactant's own species don't crowd the precursor's, though in DFT's layers they do. Many windows rest on that, so a note gives rev-vdW-DF2's value with shared crowding where it differs. Each cycle has its own list of steps, whose choice can change a carbon-bearing precursor's growth hundreds of times, and decide whether there is any. A full layer can jam, since a step's products need their whole size in it, which can give a false lack of growth. Growth can be very sensitive to those sizes: making one residue 7% smaller cut one cycle's a hundredfold, and giving fragments that differ only in H their own sizes, in place of one, moved some onsets by over 200 K, in several functionals alike. Growth counts as the film's where it's near its composition, the precursor doesn't go on depositing with its residues, and no one foreign solid stays favoured, with over one atom a nm² of its foreign elements on the face, through all the doses (in unlimited growth, the precursor's) of the last cycle, or of most of the last ones where they swing. One usually is after some dose, so a real film may be impure. Growth doesn't count as self-limited where a longer dose of the precursor, or of a co-reactant with Al or Zn, was found to raise the deposit steeply, to several layers. All four functionals put every checked deposition from a halide, a carbonyl or RuO4 too far uphill, by about half of its enthalpy's mean size, so a lack of growth, or etching, may be false even where they agree. This model missed our pass mark against published processes (70% of each outcome right, and temperatures within 50 K, better than guessing their median and 75% in order). So did an earlier version, whose cases guided its changes. It ran at its own doses, on flat faces, and is fitted to no case, but wasn't built blind to any. Growth counted, self-limited or not, at any temperature that the paper tried, unless one foreign solid stayed favoured. The figures are rev-vdW-DF2's. Its new cases are too few for a pass. Of 6 processes that grew the metal, it grew it in 3, but all of those are just old cases with one more dose. In 6 that grew an oxide or a nitride, it grew no metal, but nothing else either. For 7 precursors, its temperatures of decomposition were a mean 219 K from the published ones (42% of the absolute temperature; +162 K with its sign), or 120 K (23%; +40 K) if their carbon can become graphite, against 85 K for guessing their median. Many of the published ones are only upper bounds, and one is disputed. On the old cases, which are no test of the changes, it grew the metal in 19 of the 24 that did (RPBE in 4, and rev-vdW-DF2 in 2 if every adsorbate crowds every other), and wrongly in 3 of the 11 that didn't. It was off by 78 K (16%; +58 K) in 18 lowest reported temperatures of growth, against 47 K for guessing, and by 267 K (50%; +255 K) in 8 of decomposition, or 126 K (24%; +37 K) with graphite, against 86 K. Temperatures outside 50 to 650 °C count as those ends, and without graphite 9 of the 15 precursors didn't decompose below 650 °C. Most of the processes that grew the metal burn the ligands of Ru, Rh or Ir, and none confirms the model's growth from a chloride, or of a silicide or an aluminide. The model also missed our pass mark on published processes for Co, Cu, Ni, Pt, W and four nitrides, with no silicide or aluminide among them. They were listed beforehand, but the model was then changed after runs on closely related cycles, and a few weren't calculated. In rev-vdW-DF2 it grew the metal in 13 of 15 that did (7 if every adsorbate crowds every other, and 4 in RPBE), though two of those were only a Cu precursor's own decomposition. The count stayed at 13 until more of nitrogen's steps were added, which made it 14, but that came after these results had been seen, so the gain is no test. It grew the metal in just 2 of 12 more that had been set aside as poorer tests. It grew a conducting nitride in 2 of 10 that did, and only from 450 °C. Of 28 that gave an oxide, another nitride or nothing, it wrongly grew the conductor in 11 (4 with that crowding), and nothing in 14. With O₂ or O₃ as the only co-reactant, all 12 processes of Co, Cu, Ni and W really gave oxides, but it gave the metal in 7. It was off by a mean 122 K (23% of the absolute temperature; +89 K with its sign) in 11 lowest reported temperatures of growth, most of all on the nitrides, against 79 K for guessing their median. In 11 temperatures of decomposition, many only bounds and none on Cu or Ni, it was off by 264 K (51%; +264 K), or 135 K (26%; +84 K) with graphite, against 66 K. Those figures count as 650 °C the 2 that didn't grow below that, and the 7 that didn't decompose (1 with graphite)."], "members": [{"member": "Al(C2H5)3", "note": "As the precursor lands, a ligand already lets go of much of its hold on the metal, so its binding includes that, and its first barriers aren't those of the whole molecule. Whether a search finds such a form is partly chance, and can make similar precursors' binding differ by over 2 eV. The precursor's carbon has no sink in the model's main runs, so any that stays shuts the face, and limits the growth by assumption. A lack of deposition by the precursor alone, or a window's upper end, is therefore no sign that it's stable. In the other limit, if its carbon can also become graphite with no barrier, which may be too easy, the precursor alone still stops up to 650 °C in rev-vdW-DF2. Other residues, or fragments that don't reach bare C, can still shut the face, so that is no sign of stability either. Near or below the simulated amounts of O*, DFT's layers rebuild the face or react, so their saturation is unsure, and a real face may go on reacting.", "rev-vdW-DF2": 0.0, "r²SCAN+rVV10": 0.0, "optB88-vdW": 0.0, "RPBE": 0.0}, {"member": "Al(CH3)2Cl and then H2", "note": "As the precursor lands, a ligand already lets go of much of its hold on the metal, so its binding includes that, and its first barriers aren't those of the whole molecule. Whether a search finds such a form is partly chance, and can make similar precursors' binding differ by over 2 eV. The precursor's carbon has no sink in the model's main runs, so any that stays shuts the face, and limits the growth by assumption. A lack of deposition by the precursor alone, or a window's upper end, is therefore no sign that it's stable. In the other limit, if its carbon can also become graphite with no barrier, which may be too easy, the precursor alone still stops up to 650 °C in rev-vdW-DF2. Other residues, or fragments that don't reach bare C, can still shut the face, so that is no sign of stability either. Near or below the simulated amounts of O*, DFT's layers rebuild the face or react, so their saturation is unsure, and a real face may go on reacting.", "rev-vdW-DF2": 0.0, "r²SCAN+rVV10": 0.0, "optB88-vdW": 0.0, "RPBE": 0.0}, {"member": "Al(CH3)3", "note": "As the precursor lands, a ligand already lets go of much of its hold on the metal, so its binding includes that, and its first barriers aren't those of the whole molecule. Whether a search finds such a form is partly chance, and can make similar precursors' binding differ by over 2 eV. The precursor's carbon has no sink in the model's main runs, so any that stays shuts the face, and limits the growth by assumption. A lack of deposition by the precursor alone, or a window's upper end, is therefore no sign that it's stable. In the other limit, if its carbon can also become graphite with no barrier, which may be too easy, the precursor alone still stops up to 650 °C in rev-vdW-DF2. Other residues, or fragments that don't reach bare C, can still shut the face, so that is no sign of stability either. Near or below the simulated amounts of O*, DFT's layers rebuild the face or react, so their saturation is unsure, and a real face may go on reacting.", "rev-vdW-DF2": 0.0, "r²SCAN+rVV10": 0.0, "optB88-vdW": 0.0, "RPBE": 0.0}, {"member": "Al(CH3)3 and then H2", "note": "As the precursor lands, a ligand already lets go of much of its hold on the metal, so its binding includes that, and its first barriers aren't those of the whole molecule. Whether a search finds such a form is partly chance, and can make similar precursors' binding differ by over 2 eV. The precursor's carbon has no sink in the model's main runs, so any that stays shuts the face, and limits the growth by assumption. A lack of deposition by the precursor alone, or a window's upper end, is therefore no sign that it's stable. In the other limit, if its carbon can also become graphite with no barrier, which may be too easy, the precursor alone still stops up to 650 °C in rev-vdW-DF2. Other residues, or fragments that don't reach bare C, can still shut the face, so that is no sign of stability either. Near or below the simulated amounts of O*, DFT's layers rebuild the face or react, so their saturation is unsure, and a real face may go on reacting.", "rev-vdW-DF2": 0.0, "r²SCAN+rVV10": 0.0, "optB88-vdW": 0.0, "RPBE": 0.0}, {"member": "Al(CH3CH(CH2)CH3)3", "note": "As the precursor lands, a ligand already lets go of much of its hold on the metal, so its binding includes that, and its first barriers aren't those of the whole molecule. Whether a search finds such a form is partly chance, and can make similar precursors' binding differ by over 2 eV. The precursor's carbon has no sink in the model's main runs, so any that stays shuts the face, and limits the growth by assumption. A lack of deposition by the precursor alone, or a window's upper end, is therefore no sign that it's stable. In the other limit, if its carbon can also become graphite with no barrier, which may be too easy, the precursor alone still stops up to 650 °C in rev-vdW-DF2. Other residues, or fragments that don't reach bare C, can still shut the face, so that is no sign of stability either. Near or below the simulated amounts of O*, DFT's layers rebuild the face or react, so their saturation is unsure, and a real face may go on reacting.", "rev-vdW-DF2": 0.0, "r²SCAN+rVV10": 0.0, "optB88-vdW": 0.0, "RPBE": 0.0}, {"member": "Al(N(CH3)2)3 and then H2", "note": "As the precursor lands, a ligand already lets go of much of its hold on the metal, so its binding includes that, and its first barriers aren't those of the whole molecule. Whether a search finds such a form is partly chance, and can make similar precursors' binding differ by over 2 eV. The precursor's carbon has no sink in the model's main runs, so any that stays shuts the face, and limits the growth by assumption. A lack of deposition by the precursor alone, or a window's upper end, is therefore no sign that it's stable. In the other limit, if its carbon can also become graphite with no barrier, which may be too easy, the precursor alone still stops up to 650 °C in rev-vdW-DF2. Other residues, or fragments that don't reach bare C, can still shut the face, so that is no sign of stability either. Near or below the simulated amounts of O*, DFT's layers rebuild the face or react, so their saturation is unsure, and a real face may go on reacting.", "rev-vdW-DF2": 0.0, "r²SCAN+rVV10": 0.0, "optB88-vdW": 0.0, "RPBE": 0.0}, {"member": "AlCl3 and then H2", "note": "As the precursor lands, a ligand already lets go of much of its hold on the metal, so its binding includes that, and its first barriers aren't those of the whole molecule. Whether a search finds such a form is partly chance, and can make similar precursors' binding differ by over 2 eV. The precursor's carbon has no sink in the model's main runs, so any that stays shuts the face, and limits the growth by assumption. A lack of deposition by the precursor alone, or a window's upper end, is therefore no sign that it's stable. In the other limit, if its carbon can also become graphite with no barrier, which may be too easy, the precursor alone still stops up to 650 °C in rev-vdW-DF2. Other residues, or fragments that don't reach bare C, can still shut the face, so that is no sign of stability either. Near or below the simulated amounts of Cu* and O*, DFT's layers rebuild the face or react, so their saturation is unsure, and a real face may go on reacting.", "rev-vdW-DF2": 0.0, "r²SCAN+rVV10": 0.0, "optB88-vdW": 0.0, "RPBE": 0.0}, {"member": "AlH(CH3)2", "note": "As the precursor lands, a ligand already lets go of much of its hold on the metal, so its binding includes that, and its first barriers aren't those of the whole molecule. Whether a search finds such a form is partly chance, and can make similar precursors' binding differ by over 2 eV. The precursor's carbon has no sink in the model's main runs, so any that stays shuts the face, and limits the growth by assumption. A lack of deposition by the precursor alone, or a window's upper end, is therefore no sign that it's stable. In the other limit, if its carbon can also become graphite with no barrier, which may be too easy, the precursor alone still stops up to 650 °C in rev-vdW-DF2. Other residues, or fragments that don't reach bare C, can still shut the face, so that is no sign of stability either. Near or below the simulated amounts of O*, DFT's layers rebuild the face or react, so their saturation is unsure, and a real face may go on reacting.", "rev-vdW-DF2": 0.0, "r²SCAN+rVV10": 0.0, "optB88-vdW": 0.0, "RPBE": 0.0}, {"member": "AlH3(N(CH3)3)", "note": "As the precursor lands, a ligand already lets go of much of its hold on the metal, so its binding includes that, and its first barriers aren't those of the whole molecule. Whether a search finds such a form is partly chance, and can make similar precursors' binding differ by over 2 eV. The precursor's carbon has no sink in the model's main runs, so any that stays shuts the face, and limits the growth by assumption. A lack of deposition by the precursor alone, or a window's upper end, is therefore no sign that it's stable. In the other limit, if its carbon can also become graphite with no barrier, which may be too easy, the precursor alone still stops up to 650 °C in rev-vdW-DF2. Other residues, or fragments that don't reach bare C, can still shut the face, so that is no sign of stability either. Near or below the simulated amounts of O*, DFT's layers rebuild the face or react, so their saturation is unsure, and a real face may go on reacting.", "rev-vdW-DF2": 0.0, "r²SCAN+rVV10": 0.0, "optB88-vdW": 0.0, "RPBE": 0.0}, {"member": "AlI3 and then H2", "note": "As the precursor lands, a ligand already lets go of much of its hold on the metal, so its binding includes that, and its first barriers aren't those of the whole molecule. Whether a search finds such a form is partly chance, and can make similar precursors' binding differ by over 2 eV. The precursor's carbon has no sink in the model's main runs, so any that stays shuts the face, and limits the growth by assumption. A lack of deposition by the precursor alone, or a window's upper end, is therefore no sign that it's stable. In the other limit, if its carbon can also become graphite with no barrier, which may be too easy, the precursor alone still stops up to 650 °C in rev-vdW-DF2. Other residues, or fragments that don't reach bare C, can still shut the face, so that is no sign of stability either. Up to 400 °C the film is etched as CuI in only some functionals (350 to 400 °C in RPBE), so that may be their error. At 350 °C that gas's vapour pressure is about 1e-5 Pa in rev-vdW-DF2, 1e-9 Pa in r²SCAN+rVV10, 1e-6 Pa in optB88-vdW and 1e2 Pa in RPBE. Near or below the simulated amounts of Cu* and O*, DFT's layers rebuild the face or react, so their saturation is unsure, and a real face may go on reacting.", "rev-vdW-DF2": 0.0, "r²SCAN+rVV10": 0.0, "optB88-vdW": 0.0, "RPBE": 0.0}], "agreement": {"margin": 25.0, "all methods but RPBE": {"on_each_member's_sign": {"agree": 0, "disagree": 0, "too_close_to_tell": 10}, "on_each_pair's_order": {"agree": 0, "disagree": 0, "too_close_to_tell": 45}}, "all methods": {"on_each_member's_sign": {"agree": 0, "disagree": 0, "too_close_to_tell": 10}, "on_each_pair's_order": {"agree": 0, "disagree": 0, "too_close_to_tell": 45}}, "r²SCAN+rVV10 against rev-vdW-DF2": {"on_each_member's_sign": {"agree": 0, "disagree": 0, "too_close_to_tell": 10}, "on_each_pair's_order": {"agree": 0, "disagree": 0, "too_close_to_tell": 45}, "mean_difference": 0.0, "mean_absolute_difference_as_percent_of_the_mean_size": null, "mean_absolute_difference_in_changes_between_members_as_percent_of_their_mean_size": null}, "optB88-vdW against rev-vdW-DF2": {"on_each_member's_sign": {"agree": 0, "disagree": 0, "too_close_to_tell": 10}, "on_each_pair's_order": {"agree": 0, "disagree": 0, "too_close_to_tell": 45}, "mean_difference": 0.0, "mean_absolute_difference_as_percent_of_the_mean_size": null, "mean_absolute_difference_in_changes_between_members_as_percent_of_their_mean_size": null}, "RPBE against rev-vdW-DF2": {"on_each_member's_sign": {"agree": 0, "disagree": 0, "too_close_to_tell": 10}, "on_each_pair's_order": {"agree": 0, "disagree": 0, "too_close_to_tell": 45}, "mean_difference": 0.0, "mean_absolute_difference_as_percent_of_the_mean_size": null, "mean_absolute_difference_in_changes_between_members_as_percent_of_their_mean_size": null}}}]}